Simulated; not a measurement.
{"formula": "Hf2RhGa3", "space_group": "Cm", "property": "Bader charges", "method": {"name": "r²SCAN, with Bader's analysis of the density", "program": "our DFT code", "known_error": "In our tests on over 100 crystals, our DFT code's and VASP's mean charges of an element differed by 0.01 e in the median, and by about 0.3 e at most, in perchlorates, where our DFT code's match a calculation with all the electrons."}, "notes": ["Sites are numbered by element in the order of the structure's list, and are given only where an element's atoms differ by 0.05 e or more.", "A Bader charge is not an oxidation state: in a salt it's usually smaller, and in an alloy it also counts how the atoms share the space.", "Our own script averages the atoms' charges, and gives any maximum of the density on a bond between two like atoms of a non-metal or metalloid to those atoms.", "Electrons between the atoms, as in an electride, count as an atom's unless the density has a maximum there.", "The values leave out spin–orbit coupling."], "values": {"mean_charges_e": {"Hf": 1.51, "Rh": -1.48, "Ga": -0.51}, "charges_of_unlike_sites_e": {"Ga1": -0.57, "Ga2": -0.59, "Ga3": -0.38}, "mean_basin_volumes_Å3": {"Hf": 14.8, "Rh": 20.9, "Ga": 16.9}}, "structure": {"cell": {"a": 9.752, "b": 4.278, "c": 6.367, "beta": 130.38}, "sites": [["Hf", "2a", 0, 0, 0], ["Hf", "2a", 0.0692, 0, 0.5717], ["Rh", "2a", 0.3646, 0, 0.5754], ["Ga", "2a", 0.3671, 0, 0.1714], ["Ga", "2a", 0.6901, 0, 0.9616], ["Ga", "2a", 0.7003, 0, 0.4136]], "relaxed_in": "r²SCAN", "starting_structure": "a guess, made by putting other elements into a known structure and scaling its cell"}, "ground_state": {"method": "r²SCAN", "program": "our DFT code", "energy_above_hull_meV_per_atom": 62, "magnetic_order": "none"}, "run_times": {"this_property": ["Our DFT code, r²SCAN single point with Bader charges (6 atoms, 864 k-points): 82 s on 4 vCPUs (Intel Xeon)."]}}